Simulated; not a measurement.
{"title": "The binding of As–F pairs in NiSi", "host": {"structure": "MnP type", "space_group": "Pnma (62)", "sites_in_the_supercell": 96, "its_shortest_side_Å": 11.1}, "method": "Plane-wave PAW DFT in VASP 6.6.1, at 0 K and with no zero-point energy, in one periodic supercell of the ideal crystal. The learned potential PET-MAD proposed starts, and r²SCAN relaxed them. PBEsol and RPBE are single points on those structures, scaled to each one's own volume, and might themselves prefer others. All three share r²SCAN's corrections for a denser k-mesh and for elastic images. Relaxations were at a fixed lattice, at 420 eV on a 3×3×3 Γ-centred mesh. The pairs' began shaken, and any symmetry that they nearly ended with was then made exact. The guests' values are from final single points at 500 eV, on a 4×4×4 shifted mesh, with Gaussian smearing of 0.2 eV extrapolated to none. The denser mesh is 6×6×6 shifted, with r²SCAN's density held, so VASP warns of its stress and forces, which aren't used. The ratios of the host's axes are r²SCAN's in our DFT code, another code. The potential relaxed 26 placings of the pair, and r²SCAN 5 of those: the nearest few, and the potential's lowest. So a lower form, or a bound one further apart, can have been missed. Of the forms that the potential's lowest led to, 2 lay over 0.12 eV above r²SCAN's lowest at the relaxations' settings, and went no further. Sites are compared without the correction for images, in the limit where the host is rich in Si, and another composition can favour another site. No run with a guest had spin.", "definitions": "A binding energy is the total energy of the two lone guests' cells, less that of the pair's cell and the perfect one, so it's positive where they attract. It's corrected for each cell's elastic energy with its periodic images, by point dipoles in an anisotropic continuum, from r²SCAN's stresses and stiffness in all three methods. Each guest is on the site that r²SCAN found lowest for it alone, of those listed as tried, and may shift in a pair. Only the lowest place of each sort is given, and another, such as a second kind of void, can lie within 0.03 eV. The host lacks only the atoms that the guests replace. No further vacancy, antisite or third guest takes part, and nothing precipitates, though any of those may lie far lower. Spins are collinear, with no spin–orbit coupling. A relaxation volume is that by which the free crystal would swell, and a moment is that in the atom's own sphere. A guest's neighbours are the host's atoms up to 0.35 Å beyond its nearest. A lone guest's offset of under 0.1 Å from its site may only be left from a shaken start.", "lab_check": "Pairs in compounds haven't been checked against measurements.", "known_errors": "The cell's size is probably the largest error. Going from 108 to 256 atoms moved r²SCAN's binding energy of the closest pair by 0.004 eV (2%) for Al–Al in Cu and 0.005 (10%) for Cu–Cu in Al, but by 0.08 (48%) for Ti–O in Al, whose greatest fell by 0.06 (60%). So one of under about 0.1 eV may be the cell's, even where the methods agree. Relaxing at the coarser settings can leave 0.02 eV, which is 20% of a weak binding of 0.1 eV. In five cases, denser meshes moved r²SCAN's by up to 0.024 eV (at most 14% of a case's largest), and the other two methods', with the shared correction, by up to 0.04 (at most 42%). In two, a higher cutoff with harder datasets moved them by up to 0.008 eV (5%). Those tests moved a lone guest's relaxation volume by up to 1.3 Å³ (20%). A harder search with the same potential, from another seed, found no lower pair in 6 of 6 cases. All these tests were in Al or Cu, but for one of the self-consistent mesh in Mo. Halving the smearing moves a binding energy by 0.005 eV on average (5% of a weak one), and by up to 0.025. No second code has repeated these values.", "host's_volume_per_atom_Å³": {"r²SCAN": 11.9, "PBEsol": 11.84, "RPBE": 12.47}, "lone_guests_in_r²SCAN": {"As": {"site": "in place of Si", "other_sites_tried_eV_above_it": {"in place of Ni": 2.45, "started between the sites, but a host atom then left its own site": 3.16}, "neighbours_Å": "1 Ni at 2.29, 2 Ni at 2.34, 1 Ni at 2.39, 2 Ni at 2.41", "off_its_site_Å": 0.02, "Bader_charge": -0.12, "relaxation_volume_Å³": 3.9, "principal_elastic_dipoles_eV": [3.9, 4.6, 4.7]}, "F": {"site": "off-centre in a vacancy of Si", "other_sites_tried_eV_above_it": {"off-centre in a vacancy of Ni": 0.22, "between the sites": 0.85}, "neighbours_Å": "1 Ni at 2.02, 2 Ni at 2.13", "off_its_site_Å": 0.6, "Bader_charge": -0.74, "relaxation_volume_Å³": 2.2, "principal_elastic_dipoles_eV": [-3.5, -0.1, 6.9]}}, "pairs": [{"distance_Å": 2.76, "binding_energy_eV": {"r²SCAN": 0.159, "PBEsol": 0.16, "RPBE": 0.157}, "of_which_the_corrections_eV": {"for_images": -0.014, "to_the_densest_mesh": -0.002}, "r²SCAN": {"their_sites'_distance_Å": 3.16, "shared_neighbours": 2, "change_in_relaxation_volume_Å³": -0.6, "host's_largest_move_Å": 0.13, "As": {"neighbours_Å": "1 Ni at 2.28, 2 Ni at 2.36, 1 Ni at 2.40, 2 Ni at 2.42", "off_its_site_Å": 0.03, "Bader_charge": -0.1}, "F": {"neighbours_Å": "1 Ni at 2.01, 2 Ni at 2.17", "off_its_site_Å": 0.55, "Bader_charge": -0.75}}}, {"distance_Å": 3.0, "binding_energy_eV": {"r²SCAN": 0.336, "PBEsol": 0.299, "RPBE": 0.296}, "of_which_the_corrections_eV": {"for_images": -0.01, "to_the_densest_mesh": -0.005}, "r²SCAN": {"their_sites'_distance_Å": 2.65, "shared_neighbours": 0, "change_in_relaxation_volume_Å³": -0.5, "host's_largest_move_Å": 0.16, "As": {"neighbours_Å": "2 Ni at 2.33, 1 Ni at 2.36, 1 Ni at 2.38, 1 Ni at 2.44, 1 Ni at 2.47, 1 Si at 2.65", "off_its_site_Å": 0.11, "Bader_charge": -0.11}, "F": {"neighbours_Å": "1 Ni at 2.01, 1 Ni at 2.12, 1 Ni at 2.13", "off_its_site_Å": 0.62, "Bader_charge": -0.74}}}, {"distance_Å": 3.22, "binding_energy_eV": {"r²SCAN": 0.167, "PBEsol": 0.142, "RPBE": 0.139}, "of_which_the_corrections_eV": {"for_images": -0.008, "to_the_densest_mesh": -0.004}, "r²SCAN": {"their_sites'_distance_Å": 3.8, "shared_neighbours": 2, "change_in_relaxation_volume_Å³": 0.1, "host's_largest_move_Å": 0.2, "As": {"neighbours_Å": "1 Ni at 2.33, 1 Ni at 2.35, 1 Ni at 2.36, 1 Ni at 2.39, 1 Ni at 2.41, 1 Ni at 2.45", "off_its_site_Å": 0.05, "Bader_charge": -0.15}, "F": {"neighbours_Å": "1 Ni at 2.01, 1 Ni at 2.12, 1 Ni at 2.14", "off_its_site_Å": 0.63, "Bader_charge": -0.74}}}], "greatest_binding_energy_of_these_eV": {"r²SCAN": 0.336, "PBEsol": 0.299, "RPBE": 0.296}, "the_methods'_agreement": {"the_closest_form": "attracts in r²SCAN, PBEsol and RPBE", "each_method's_lowest_form": "attracts in r²SCAN, PBEsol and RPBE", "methods_that_prefer_another_form_than_r²SCAN's_by_over_0.02_eV": "none"}, "pairing_constant": {"about": "The number of pairs over the product of the lone guests' numbers, all three counted per host atom, in a dilute solution at equilibrium. It's summed over the listed forms that bind, each by its number of orientations, and has no vibrational or magnetic entropy, so it's good only to an order of magnitude at best. It's less sure where a lone guest rattles on its site, as F does in Cu, whose 24 orientations could as well count as one. The guests may not move fast enough to reach it.", "log10_at_100_°C": {"r²SCAN": 5.1, "PBEsol": 4.6, "RPBE": 4.6}, "log10_at_400_°C": {"r²SCAN": 3.2, "PBEsol": 2.9, "RPBE": 2.9}}, "atoms_near_r²SCAN's_lowest_pair_Å": "As 0.00 0.00 0.00; F -2.37 1.60 -0.90; Ni -3.45 1.60 0.80; Ni -3.39 -0.14 -1.56; Ni -3.39 3.35 -1.55; Ni -0.85 1.64 1.42; Ni 1.77 -0.06 -1.50; Ni -0.73 -0.16 -2.23; Ni -0.89 -1.76 1.34; Ni 1.68 1.64 0.66; Ni 1.67 -1.71 0.64; Si -1.79 -1.73 -0.91; Si -4.32 1.61 -2.79; Ni -0.73 3.33 -2.20; Si 0.02 3.27 0.03; Si -2.46 -0.06 1.95; Si -2.45 3.28 -3.67; Si -2.45 -0.07 -3.69; Si 2.63 -0.05 1.92; Si 0.78 1.61 -2.74; Si -5.04 -0.07 0.05; Si -2.45 3.28 1.93; Si -5.04 3.28 0.05; Si -1.75 4.90 -0.89; Si 0.83 -1.76 -2.77; Si 0.08 -3.39 0.03", "doubts": ["Some of these results are doubtful; see the notes after them."], "notes_on_the_results": {"doubts": ["Alone, F is in effect an interstitial bound to a vacancy, so part of a binding may be to the vacancy.", "r²SCAN's binding energy is still +0.17 eV in the farthest form, so further shells, and the guests' periodic images, may matter too."]}, "run_times": ["a reference's energy against its size, by r²SCAN in VASP, 3 runs (4 to 8 atoms): 200 to 847 s each on 32 vCPUs (AMD EPYC).", "a reference's energy against its size, by PBEsol in VASP (8 atoms): 581 s on 32 vCPUs (AMD EPYC).", "a reference's energy against its size, by RPBE in VASP (8 atoms): 678 s on 32 vCPUs (AMD EPYC).", "a relaxation by r²SCAN at the quick settings, in VASP, 26 runs (96 to 97 atoms): 2,507 to 22,830 s each on 32 vCPUs (AMD EPYC, Intel Xeon).", "the strained host, for its stiffness, by r²SCAN in VASP, 6 runs (8 atoms): 1,081 to 1,292 s each on 32 vCPUs (AMD EPYC).", "tests of the perfect cell for a distortion and a moment, by r²SCAN in VASP (96 atoms): 10,578 s on 32 vCPUs (AMD EPYC).", "a single point by r²SCAN at the final settings, and on a denser mesh with its density held, in VASP, 13 runs (96 to 97 atoms): 3,361 to 17,681 s each on 32 vCPUs (AMD EPYC, Intel Xeon).", "a search with the learned potential PET-MAD, 11 runs: 36 to 211 s each on 8 vCPUs (AMD EPYC, Intel Xeon).", "a single point by PBEsol at the final settings, in VASP, 6 runs (96 atoms): 637 to 2,970 s each on 32 vCPUs (AMD EPYC, Intel Xeon).", "a single point by RPBE at the final settings, in VASP, 6 runs (96 atoms): 925 to 2,547 s each on 32 vCPUs (AMD EPYC)."]}